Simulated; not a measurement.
{"material": "Ia-3 Lu₂O₃(100) on Fd-3m La₂Sn₂O₇(100)", "family": "junctions of semiconductors and insulators", "design": {"substrate": "La2Sn2O7", "film": "Lu2O3", "fit": 1}, "method": "One abrupt interface between two stoichiometric slabs in vacuum, at 0 K, with the film strained to the substrate. Indices are on the axes of each space group's standard setting. Each crystal was relaxed beforehand in r²SCAN+rVV10 in VASP. The learned potential PET-MAD ranked its faces and endings, and with D3 chose the arrangement, and but for magnetic metals and some other magnets set the film's thinning and inner displacements and each slab's far face, which DFT holds as they are. r²SCAN+rVV10 in our DFT code (PAW, 480 eV, dipole correction) relaxed up to 6 Å on each side of the interface, and the same atoms of each slab alone, for up to three pairs of endings. The values are those of the pair with the highest work of separation less the cost of its two cuts, which is the potential's less what the bare slabs gain in DFT. That pair's bare substrate is then looked up in a table, made once beforehand, of the slabs that this library's calculations relaxed for the same cut of that face. The lowest in the same cell and on the same k-mesh is taken, unless one on another mesh, or in a smaller cell that tiles this one, is clearly lower. Any with more paired anions is passed over. The table's slab is run as it stands, in this cell and on this k-mesh, and here it's 0.39 J/m² lower than the search's own. So the work of separation, the substrate's bare levels and the dipole are that slab's. The bare film is the search's own, and may not be its lowest. The field that carries the joined cell's band edges to the interface is still fitted with the search's own slab. Band edges are those of the unstrained bulk crystals in HSE06, plus any spin–orbit shift, lined up by the atoms' potentials in each slab's middle, and followed to the interface along any field there. The spin–orbit shifts of La₂Sn₂O₇ and Lu₂O₃ are from r²SCAN in VASP.", "check_against_measurements": {"summary": "The valence offsets were compared with published measurements on 103 pairs, whatever face was measured, and the conduction offsets on 40, many of them derived from measured gaps. They were 0.91 and 0.93 eV off (root mean square). Half of the valence offsets were within 0.38 eV, but 19 missed by over 1 eV, and the worst by 3.9 eV. Sorted afterwards, those with a face that is said to be made neutral by a partly filled plane, or with a warning of a field, did no better than predicting no change, and those with a gap of over 6 eV were about 1.2 eV off. The work and the dipole are unchecked. About a fifth of the library was added after this comparison: most of its magnets, ordered alloys and semimetals, every crystal of over 24 atoms, and those with Pr, Nd or a noble gas.", "properties": {"valence offset": {"bar": "missed, with a mean error in a change of 0.92 eV, against a bar of 0.35 and 1.76 for predicting no change", "least_change_taken_as_resolved": "0.95 eV"}, "conduction offset": {"bar": "missed, with a mean error in a change of 0.70 eV, against a bar of 0.35 and 1.42 for predicting no change", "least_change_taken_as_resolved": "0.95 eV"}}}, "known_limit": "Where our DFT code holds a lanthanide's 4f shell in the core, it uses pslibrary's PAW files with an added f projector. That projector was set by agreement with VASP, so a repeat in VASP isn't wholly independent. Our DFT code often warns that a k-mesh, which is shifted off Γ, lacks the crystal's symmetry. For 107 bulk crystals with that warning, the HSE06 gaps were within 0.1 eV of VASP's. Its effect on the slabs is untested.", "warnings": ["The 4f electrons of Lu are held in the core, as for a trivalent atom, by pslibrary's PAW files with an added f projector that was set by agreement with VASP.", "Only those faces of Lu₂O₃ that have small cells were tried, so it may have one of lower energy.", "Nothing tests how far the two crystals would react in time, or whether this interface could be grown. Other faces, endings or oxygen contents can give very different values."], "caution": "Some of these results are doubtful; see the notes after them.", "substrate": {"formula": "La2Sn2O7", "space_group": "Fd-3m", "lattice_lengths_A": [10.705, 10.705, 10.705], "face": "(100)", "cells_in_the_ending": 1, "outer_planes_before_relaxing": "LaSn, O at 0.9 Å, O₅ at 1.3 Å, O at 1.8 Å (the cut goes through a plane of La₂Sn₂, and leaves it partly filled, with LaSn)", "on_the_relaxed_bare_face": "each element's outermost atom lies at a depth of 0.0 Å for O, 1.1 Å for La and 1.5 Å for Sn", "hse06_gap_eV": 4.44, "r2scan_rvv10_gap_without_spin_orbit_coupling_eV": 3.54, "spin_orbit_coupling_included": true, "bare_ionisation_energy_eV": null, "bare_electron_affinity_eV": null}, "film": {"formula": "Lu2O3", "space_group": "Ia-3", "lattice_lengths_A": null, "face": "(100)", "cells_in_the_ending": 1, "outer_planes_before_relaxing": "O, Lu₂ at 1.2 Å, Lu₂ at 1.6 Å, O₇ at 2.4 Å (the cut goes through a plane of O₈, and leaves it partly filled, with O)", "on_the_relaxed_bare_face": "each element's outermost atom lies at a depth of 0.0 Å for O and 1.0 Å for Lu", "note": "The lattice lengths are the unstrained crystal's, and the bare levels the strained film's.", "hse06_gap_eV": 5.72, "r2scan_rvv10_gap_without_spin_orbit_coupling_eV": 4.64, "spin_orbit_coupling_included": true, "bare_ionisation_energy_eV": null, "bare_electron_affinity_eV": null}, "fit": null, "values": {"valence_offset_eV": -0.1, "conduction_offset_eV": 1.18, "work_of_separation_J_per_m2": 3.15, "shortest_distance_across_A": 1.98, "interface_dipole_eV": null, "alignment": "between types I and II, as the two valence edges are nearly level"}, "standard_errors": {"valence_offset_eV": 0.07, "conduction_offset_eV": 0.07, "interface_dipole_eV": null}, "definitions": {"valence_offset_eV": "The film's valence edge less the substrate's.", "conduction_offset_eV": "The film's conduction edge less the substrate's.", "work_of_separation_J_per_m2": "The energy to part the interface into two relaxed slabs, with the film still strained.", "shortest_distance_across_A": "The shortest distance between an atom of the substrate and one of the film.", "interface_dipole_eV": "How far joining raises the film's levels against the substrate's, from where a common vacuum level puts them.", "standard_errors": "Rough allowances for tied endings, a field in a slab, charge in r²SCAN's bands or a semimetal's gap on the k-mesh. They aren't statistical, and leave out the method's own error."}, "search": ["the learned potential PET-MAD, with D3's dispersion, relaxed 120 placings of 6 pairs of endings, and has a work of separation of 3.32 J/m² for this one, against its own bare slabs", "La₂Sn₂O₇ ends, before relaxing and in one cell of its face, in LaSn, O at 0.9 Å, O₅ at 1.3 Å, O at 1.8 Å (the cut goes through a plane of La₂Sn₂, and leaves it partly filled, with LaSn)", "Lu₂O₃ ends, before relaxing and in one cell of its face, in O, Lu₂ at 1.2 Å, Lu₂ at 1.6 Å, O₇ at 2.4 Å (the cut goes through a plane of O₈, and leaves it partly filled, with O)"], "other_endings": null, "bonding": "shortest distance across 1.98 Å (O–Sn, the film's atom first); contacts within 1.17 times their covalent radii and 0.7 Å of both atoms' shortest: O–Sn 4.4 per nm² at 1.98–2.17 Å, Lu–O 11.3 per nm² at 2.06–2.59 Å, O–La 5.2 per nm² at 2.34–2.56 Å", "structure": {"cell_A": [[7.569, 7.569, 0.0], [-7.569, 7.569, 0.0], [0.0, 0.0, 53.76]], "symbols": "La Sn O O O O O O O La La Sn Sn O O O O O O O La La Sn Sn O O O O O O O La La Sn Sn O O O O O O O La La Sn Sn O O O O O O O La La Sn Sn O O O O O O O La La Sn Sn O O O O O O O La Sn La Sn O O O O O O O La La Sn Sn O O O O O O O La La Sn Sn O O O O O O O La La Sn Sn O O O O O O O La La Sn Sn O O O O O O O La La Sn Sn O O O O O O O La La Sn Sn O O O O O O O La Sn O Lu Lu Lu Lu O O O O O O O O O O O Lu Lu Lu Lu Lu Lu Lu Lu O O O O O O O O O O O O Lu Lu Lu Lu Lu Lu Lu Lu O O O O O O O O O O O O Lu Lu Lu Lu Lu Lu Lu Lu O O O O O O O O O O O O Lu Lu Lu Lu Lu Lu Lu Lu O O O O O O O O O O O O Lu Lu Lu Lu Lu Lu Lu Lu O O O O O O O O O O O O Lu Lu Lu Lu Lu Lu Lu Lu O O O O O O O O O O O O Lu Lu Lu Lu Lu Lu Lu Lu O O O O O O O O O O O Lu Lu Lu Lu O", "substrate_atoms": 154, "positions_from_the_learned_potential_A": [[-0.01, 5.15, 7.31], [-3.78, 9.43, 7.28], [-3.78, 7.56, 7.84], [-0.0, 14.8, 8.07], [-2.19, 9.9, 8.33], [2.0, 5.3, 8.37], [-2.0, 12.86, 8.37], [2.19, 2.33, 8.32], [-0.0, 3.7, 9.11], [-1.86, 7.5, 9.41], [-5.71, 7.49, 9.41], [1.9, 3.81, 9.75], [-1.9, 11.37, 9.76], [3.78, 3.8, 10.56], [-3.79, 7.56, 10.88], [-1.59, 12.92, 11.07], [1.6, 2.23, 11.05], [-1.6, 9.8, 11.05], [1.59, 5.35, 11.08], [7.57, 7.57, 11.44], [-3.79, 9.42, 12.27], [3.78, 5.72, 12.3], [-0.0, 5.7, 12.33], [-0.0, 1.88, 12.31], [0.0, 3.78, 13.19], [-3.78, 11.35, 13.67], [1.55, 6.02, 13.67], [-1.55, 9.12, 13.67], [-6.02, 9.12, 13.67], [6.02, 6.02, 13.67], [-3.78, 7.57, 14.15], [1.89, 3.78, 15.01], [-1.89, 11.35, 15.01], [-1.89, 7.57, 15.01], [-5.68, 7.57, 15.01], [0.0, 0.0, 15.87], [-0.0, 3.78, 16.35], [-5.34, 9.12, 16.35], [5.34, 6.02, 16.35], [2.23, 6.02, 16.35], [-2.23, 9.12, 16.35], [-3.78, 11.35, 16.83], [0.0, 5.68, 17.69], [0.0, 1.89, 17.69], [-3.78, 9.46, 17.69], [3.78, 5.68, 17.69], [-3.78, 7.57, 18.55], [0.0, 0.0, 19.02], [-2.23, 9.8, 19.02], [2.23, 5.34, 19.02], [5.34, 5.34, 19.02], [2.23, 2.23, 19.02], [-0.0, 3.78, 19.5], [-1.9, 7.57, 20.36], [-5.67, 7.59, 20.35], [1.89, 3.78, 20.36], [-1.88, 11.35, 20.34], [-3.78, 11.32, 21.23], [-3.79, 7.56, 21.71], [-1.55, 12.89, 21.72], [1.53, 2.22, 21.75], [-1.53, 9.81, 21.66], [1.59, 5.35, 21.73], [7.53, 7.59, 22.2], [-3.82, 9.47, 23.08], [3.78, 5.57, 23.02], [-0.0, 5.62, 22.99], [-0.05, 1.88, 23.1], [0.06, 3.77, 23.86], [3.63, 3.71, 24.44], [1.48, 5.89, 24.55], [-1.55, 9.21, 24.24], [1.44, 1.54, 24.47], [-1.49, 13.46, 24.34], [-3.78, 7.6, 24.81], [-1.64, 11.28, 25.57], [1.82, 7.57, 25.64], [-0.01, 12.72, 7.31], [3.79, 9.43, 7.28], [3.79, 7.56, 7.84], [-0.0, 7.23, 8.07], [-2.19, 2.33, 8.33], [2.0, 12.87, 8.37], [-2.0, 5.29, 8.37], [2.19, 9.9, 8.32], [-0.0, 11.27, 9.11], [5.71, 7.5, 9.41], [1.86, 7.49, 9.41], [1.9, 11.37, 9.75], [-1.9, 3.8, 9.76], [-3.78, 3.8, 10.56], [3.78, 7.56, 10.88], [-1.59, 5.35, 11.07], [1.6, 9.8, 11.05], [-1.6, 2.23, 11.05], [1.59, 12.92, 11.08], [-0.0, 7.57, 11.44], [3.78, 9.42, 12.27], [-3.79, 5.72, 12.3], [-0.0, 13.27, 12.33], [-0.0, 9.44, 12.31], [0.0, 11.35, 13.19], [-3.78, 3.78, 13.67], [-6.02, 6.02, 13.67], [6.02, 9.12, 13.67], [1.55, 9.12, 13.67], [-1.55, 6.02, 13.67], [3.78, 7.57, 14.15], [1.89, 11.35, 15.01], [-1.89, 3.78, 15.01], [5.68, 7.57, 15.01], [1.89, 7.57, 15.01], [0.0, 7.57, 15.87], [-0.0, 11.35, 16.35], [2.23, 9.12, 16.35], [-2.23, 6.02, 16.35], [-5.34, 6.02, 16.35], [5.34, 9.12, 16.35], [-3.78, 3.78, 16.83], [-0.0, 13.25, 17.69], [-0.0, 9.46, 17.69], [3.78, 9.46, 17.69], [-3.78, 5.68, 17.69], [3.78, 7.57, 18.55], [0.0, 7.57, 19.02], [-2.23, 2.23, 19.02], [2.23, 12.91, 19.02], [-2.23, 5.34, 19.02], [2.23, 9.8, 19.02], [-0.0, 11.35, 19.5], [5.66, 7.57, 20.36], [1.91, 7.55, 20.34], [1.89, 11.35, 20.34], [-1.89, 3.78, 20.35], [-3.79, 3.79, 21.21], [3.79, 7.53, 21.7], [-1.55, 5.32, 21.64], [1.55, 9.79, 21.66], [-1.6, 2.24, 21.73], [1.58, 12.92, 21.69], [0.04, 7.55, 22.22], [3.7, 9.49, 23.01], [-3.83, 5.66, 23.04], [0.05, 13.26, 23.04], [0.02, 9.5, 22.99], [0.23, 11.38, 23.88], [3.63, 11.36, 24.42], [-6.02, 6.06, 24.44], [5.94, 9.18, 24.5], [1.47, 9.21, 24.41], [-1.59, 5.94, 24.28], [3.58, 7.53, 24.62], [-1.82, 3.91, 25.57], [-5.52, 7.64, 25.69], [0.06, 0.1, 46.48], [-2.01, 3.87, 45.31], [-5.89, 7.73, 45.25], [-1.72, 7.56, 44.95], [6.1, 7.46, 45.08], [-3.87, 7.04, 44.76], [-1.67, 13.01, 44.42], [-1.39, 2.16, 44.47], [0.29, 7.72, 44.48], [3.82, 11.31, 44.37], [-5.56, 9.5, 44.29], [2.2, 5.08, 44.23], [4.21, 7.67, 43.94], [-1.9, 9.23, 43.81], [-7.35, 7.44, 43.71], [-1.49, 5.54, 44.21], [0.26, 1.98, 42.98], [3.95, 5.62, 43.31], [0.13, 9.24, 43.0], [-3.69, 5.58, 43.06], [0.64, 5.87, 43.24], [-0.22, 13.05, 42.9], [-3.88, 9.31, 43.0], [4.19, 9.55, 43.04], [-3.51, 11.2, 42.09], [2.19, 9.35, 42.14], [0.08, 3.97, 42.12], [-5.64, 5.67, 42.18], [-0.13, 7.63, 41.72], [-3.34, 7.42, 41.81], [5.96, 9.17, 41.73], [5.76, 5.96, 41.67], [-3.42, 3.89, 41.58], [2.23, 5.94, 41.59], [-5.6, 9.28, 41.5], [-0.06, 11.17, 41.78], [2.06, 11.31, 40.92], [2.07, 3.87, 40.91], [-2.01, 11.59, 40.57], [-5.25, 7.31, 40.57], [-1.47, 3.54, 40.58], [1.82, 7.78, 40.56], [5.84, 7.58, 40.23], [-1.73, 7.55, 40.25], [3.74, 7.45, 39.55], [-1.84, 5.45, 39.55], [-1.6, 9.68, 39.55], [-7.18, 7.68, 39.55], [0.48, 3.69, 39.38], [3.64, 3.87, 39.38], [1.98, 9.76, 39.37], [2.14, 12.94, 39.37], [-3.67, 7.7, 38.99], [-1.85, 1.96, 38.99], [0.23, 7.44, 38.99], [-1.6, 13.17, 38.99], [0.17, 9.46, 38.11], [-3.61, 5.67, 38.11], [0.17, 1.89, 38.11], [3.95, 5.67, 38.11], [0.4, 13.49, 38.11], [-0.06, 5.43, 38.11], [3.72, 9.22, 38.11], [-3.38, 9.7, 38.11], [-3.55, 3.65, 37.24], [-5.38, 9.39, 37.24], [0.11, 11.48, 37.24], [1.94, 5.75, 37.24], [7.43, 7.66, 36.85], [4.26, 7.47, 36.85], [-1.64, 9.16, 36.85], [-1.8, 5.97, 36.85], [-3.4, 11.47, 36.68], [-5.39, 5.9, 36.68], [1.94, 9.24, 36.68], [-0.05, 3.67, 36.68], [2.06, 3.78, 36.02], [2.06, 11.35, 36.03], [-1.98, 4.03, 35.69], [2.32, 7.32, 35.68], [-1.47, 11.1, 35.69], [-5.76, 7.82, 35.68], [-1.72, 7.57, 35.35], [5.85, 7.57, 35.34], [-3.83, 7.45, 34.69], [-1.84, 13.02, 34.69], [-1.6, 2.11, 34.69], [0.39, 7.68, 34.69], [0.48, 11.26, 34.52], [3.64, 11.44, 34.52], [1.98, 2.19, 34.51], [2.14, 5.37, 34.52], [3.9, 7.7, 34.13], [-1.85, 9.53, 34.13], [-7.34, 7.44, 34.13], [-1.6, 5.6, 34.13], [0.17, 1.89, 33.25], [3.95, 5.67, 33.25], [0.17, 9.46, 33.26], [-3.62, 5.67, 33.26], [0.4, 5.92, 33.26], [-0.06, 13.0, 33.25], [-3.85, 9.22, 33.26], [4.19, 9.7, 33.26], [-3.55, 11.22, 32.38], [2.19, 9.39, 32.38], [0.11, 3.91, 32.38], [-5.63, 5.75, 32.38], [-0.14, 7.66, 31.99], [-3.31, 7.47, 31.99], [5.93, 9.16, 31.99], [5.77, 5.97, 32.0], [-3.4, 3.9, 31.82], [2.18, 5.9, 31.82], [-5.63, 9.24, 31.82], [-0.05, 11.23, 31.82], [2.05, 11.29, 31.17], [2.08, 3.82, 31.14], [-1.97, 11.56, 30.79], [-5.29, 7.3, 30.81], [-1.44, 3.63, 30.84], [1.81, 7.84, 30.81], [5.88, 7.61, 30.39], [-1.71, 7.55, 30.5], [3.75, 7.56, 29.89], [-1.84, 5.47, 29.75], [-1.63, 9.62, 29.78], [-7.15, 7.67, 29.53], [0.54, 3.78, 29.61], [3.64, 3.85, 29.51], [1.88, 9.78, 29.6], [2.13, 12.86, 29.68], [-3.74, 7.65, 29.29], [-1.74, 2.18, 29.29], [0.25, 7.41, 29.35], [-1.52, 13.07, 29.29], [0.19, 9.25, 28.15], [-3.64, 5.6, 28.34], [0.26, 2.12, 28.39], [3.97, 5.83, 28.37], [0.48, 13.2, 28.44], [-0.06, 5.63, 28.16], [3.8, 9.35, 28.43], [-3.49, 9.56, 28.45], [3.74, 11.27, 27.3], [-5.36, 9.28, 27.21], [0.32, 11.36, 27.22], [2.02, 5.64, 27.35], [5.09, 7.76, 27.62], [-1.96, 9.35, 27.07], [-1.99, 5.88, 27.03], [4.47, 5.23, 26.46], [-5.48, 6.21, 27.08], [2.27, 9.01, 26.97], [0.05, 3.67, 26.91], [1.95, 4.08, 25.81], [2.01, 11.26, 25.81], [5.32, 7.39, 25.6], [-1.8, 7.6, 25.68], [0.1, 7.56, 26.65]], "relaxed_positions_A": [[-0.01, 5.15, 7.31], [-3.78, 9.43, 7.28], [-3.78, 7.56, 7.84], [-0.0, 14.8, 8.07], [-2.19, 9.9, 8.33], [2.0, 5.3, 8.37], [-2.0, 12.86, 8.37], [2.19, 2.33, 8.32], [0.0, 3.7, 9.11], [-1.86, 7.5, 9.41], [-5.71, 7.49, 9.41], [1.9, 3.81, 9.75], [-1.9, 11.37, 9.76], [3.78, 3.8, 10.56], [-3.79, 7.56, 10.88], [-1.59, 12.92, 11.07], [1.6, 2.23, 11.05], [-1.6, 9.8, 11.05], [1.59, 5.35, 11.08], [7.57, 7.57, 11.44], [-3.79, 9.42, 12.27], [3.78, 5.72, 12.3], [-0.0, 5.7, 12.33], [-0.0, 1.88, 12.31], [0.0, 3.78, 13.19], [-3.78, 11.35, 13.67], [1.55, 6.02, 13.67], [-1.55, 9.12, 13.67], [-6.02, 9.12, 13.67], [6.02, 6.02, 13.67], [-3.78, 7.57, 14.15], [1.89, 3.78, 15.01], [-1.89, 11.35, 15.01], [-1.89, 7.57, 15.01], [-5.68, 7.57, 15.01], [0.0, 0.0, 15.87], [0.0, 3.78, 16.35], [-5.34, 9.12, 16.35], [5.34, 6.02, 16.35], [2.23, 6.02, 16.35], [-2.23, 9.12, 16.35], [-3.78, 11.35, 16.83], [0.0, 5.68, 17.69], [0.0, 1.89, 17.69], [-3.78, 9.46, 17.69], [3.78, 5.68, 17.69], [-3.78, 7.57, 18.55], [0.0, 0.0, 19.02], [-2.23, 9.8, 19.02], [2.23, 5.34, 19.02], [5.34, 5.34, 19.02], [2.23, 2.23, 19.02], [0.0, 3.78, 19.5], [-1.9, 7.56, 20.37], [-5.67, 7.6, 20.37], [1.88, 3.78, 20.36], [-1.88, 11.35, 20.34], [-3.78, 11.33, 21.22], [-3.79, 7.6, 21.76], [-1.5, 12.89, 21.63], [1.55, 2.24, 21.74], [-1.5, 9.83, 21.69], [1.54, 5.33, 21.69], [7.51, 7.61, 22.18], [-3.72, 9.52, 23.09], [3.75, 5.59, 23.03], [-0.04, 5.67, 22.98], [-0.03, 1.91, 23.05], [0.06, 3.8, 23.88], [3.68, 3.77, 24.65], [1.47, 5.87, 24.43], [-1.5, 9.22, 24.27], [1.48, 1.76, 24.52], [-1.66, 13.39, 24.18], [-3.77, 7.68, 24.83], [-1.56, 11.34, 25.59], [1.94, 7.39, 25.74], [-0.01, 12.72, 7.31], [3.79, 9.43, 7.28], [3.79, 7.56, 7.84], [-0.0, 7.23, 8.07], [-2.19, 2.33, 8.33], [2.0, 12.87, 8.37], [-2.0, 5.29, 8.37], [2.19, 9.9, 8.32], [0.0, 11.27, 9.11], [5.71, 7.5, 9.41], [1.86, 7.49, 9.41], [1.9, 11.37, 9.75], [-1.9, 3.8, 9.76], [-3.78, 3.8, 10.56], [3.78, 7.56, 10.88], [-1.59, 5.35, 11.07], [1.6, 9.8, 11.05], [-1.6, 2.23, 11.05], [1.59, 12.92, 11.08], [-0.0, 7.57, 11.44], [3.78, 9.42, 12.27], [-3.79, 5.72, 12.3], [-0.0, 13.27, 12.33], [-0.0, 9.44, 12.31], [0.0, 11.35, 13.19], [-3.78, 3.78, 13.67], [-6.02, 6.02, 13.67], [6.02, 9.12, 13.67], [1.55, 9.12, 13.67], [-1.55, 6.02, 13.67], [3.78, 7.57, 14.15], [1.89, 11.35, 15.01], [-1.89, 3.78, 15.01], [5.68, 7.57, 15.01], [1.89, 7.57, 15.01], [0.0, 7.57, 15.87], [0.0, 11.35, 16.35], [2.23, 9.12, 16.35], [-2.23, 6.02, 16.35], [-5.34, 6.02, 16.35], [5.34, 9.12, 16.35], [-3.78, 3.78, 16.83], [0.0, 13.25, 17.69], [0.0, 9.46, 17.69], [3.78, 9.46, 17.69], [-3.78, 5.68, 17.69], [3.78, 7.57, 18.55], [0.0, 7.57, 19.02], [-2.23, 2.23, 19.02], [2.23, 12.91, 19.02], [-2.23, 5.34, 19.02], [2.23, 9.8, 19.02], [0.0, 11.35, 19.5], [5.67, 7.55, 20.36], [1.91, 7.55, 20.34], [1.9, 11.36, 20.34], [-1.91, 3.79, 20.35], [-3.8, 3.8, 21.23], [3.78, 7.53, 21.72], [-1.56, 5.35, 21.65], [1.59, 9.8, 21.69], [-1.59, 2.27, 21.75], [1.56, 12.93, 21.69], [0.03, 7.57, 22.19], [3.75, 9.46, 23.02], [-3.9, 5.69, 23.09], [0.02, 13.26, 23.01], [0.07, 9.48, 23.01], [0.28, 11.38, 23.94], [3.57, 11.32, 24.43], [-6.16, 6.36, 24.36], [6.05, 9.2, 24.51], [1.53, 9.07, 24.45], [-1.63, 5.93, 24.28], [3.69, 7.46, 24.67], [-1.94, 3.93, 25.63], [-5.53, 7.79, 25.69], [0.02, 0.14, 46.41], [-2.05, 3.91, 45.23], [-5.93, 7.77, 45.18], [-1.76, 7.6, 44.88], [6.06, 7.5, 45.01], [-3.91, 7.08, 44.69], [-1.71, 13.05, 44.35], [-1.43, 2.2, 44.4], [0.25, 7.76, 44.41], [3.78, 11.35, 44.3], [-5.6, 9.54, 44.22], [2.16, 5.12, 44.16], [4.17, 7.71, 43.87], [-1.94, 9.28, 43.74], [-7.39, 7.48, 43.63], [-1.53, 5.58, 44.14], [0.22, 2.02, 42.9], [3.91, 5.66, 43.24], [0.09, 9.28, 42.93], [-3.73, 5.62, 42.99], [0.6, 5.91, 43.17], [-0.26, 13.09, 42.83], [-3.92, 9.36, 42.92], [4.15, 9.59, 42.97], [-3.55, 11.24, 42.02], [2.15, 9.39, 42.07], [0.04, 4.01, 42.05], [-5.68, 5.72, 42.11], [-0.17, 7.67, 41.65], [-3.38, 7.46, 41.74], [5.92, 9.21, 41.66], [5.72, 6.0, 41.6], [-3.46, 3.93, 41.5], [2.19, 5.98, 41.52], [-5.64, 9.32, 41.43], [-0.1, 11.21, 41.71], [2.02, 11.35, 40.85], [2.03, 3.91, 40.84], [-2.05, 11.63, 40.5], [-5.29, 7.35, 40.5], [-1.51, 3.58, 40.51], [1.78, 7.82, 40.49], [5.8, 7.62, 40.16], [-1.77, 7.59, 40.17], [3.7, 7.49, 39.48], [-1.88, 5.49, 39.48], [-1.64, 9.72, 39.48], [-7.22, 7.72, 39.48], [0.44, 3.73, 39.31], [3.6, 3.92, 39.3], [1.94, 9.8, 39.3], [2.1, 12.98, 39.3], [-3.71, 7.74, 38.92], [-1.89, 2.01, 38.92], [0.19, 7.48, 38.92], [-1.64, 13.21, 38.92], [0.13, 9.5, 38.04], [-3.65, 5.72, 38.04], [0.13, 1.93, 38.04], [3.91, 5.72, 38.04], [0.36, 13.53, 38.04], [-0.1, 5.47, 38.04], [3.68, 9.26, 38.04], [-3.42, 9.74, 38.04], [-3.59, 3.69, 37.17], [-5.42, 9.43, 37.17], [0.07, 11.52, 37.17], [1.9, 5.79, 37.16], [7.39, 7.7, 36.78], [4.22, 7.51, 36.78], [-1.68, 9.2, 36.78], [-1.84, 6.01, 36.78], [-3.44, 11.51, 36.61], [-5.43, 5.94, 36.61], [1.9, 9.28, 36.61], [-0.09, 3.71, 36.6], [2.02, 3.82, 35.95], [2.02, 11.39, 35.95], [-2.02, 4.07, 35.61], [2.28, 7.36, 35.61], [-1.51, 11.15, 35.62], [-5.8, 7.86, 35.61], [-1.76, 7.61, 35.28], [5.81, 7.61, 35.27], [-3.87, 7.49, 34.62], [-1.88, 13.06, 34.62], [-1.64, 2.15, 34.62], [0.35, 7.72, 34.62], [0.44, 11.3, 34.45], [3.6, 11.48, 34.45], [1.94, 2.23, 34.44], [2.1, 5.42, 34.44], [3.86, 7.74, 34.06], [-1.89, 9.57, 34.06], [-7.38, 7.48, 34.06], [-1.64, 5.64, 34.06], [0.13, 1.93, 33.18], [3.91, 5.72, 33.18], [0.13, 9.5, 33.18], [-3.66, 5.72, 33.18], [0.36, 5.96, 33.18], [-0.1, 13.04, 33.18], [-3.89, 9.26, 33.18], [4.15, 9.74, 33.18], [-3.59, 11.26, 32.31], [2.15, 9.43, 32.31], [0.07, 3.95, 32.31], [-5.67, 5.79, 32.31], [-0.18, 7.7, 31.92], [-3.35, 7.51, 31.92], [5.89, 9.2, 31.92], [5.73, 6.01, 31.92], [-3.44, 3.94, 31.75], [2.14, 5.94, 31.75], [-5.67, 9.28, 31.75], [-0.09, 11.28, 31.75], [1.99, 11.35, 31.08], [2.07, 3.88, 31.06], [-2.01, 11.59, 30.75], [-5.36, 7.32, 30.71], [-1.49, 3.66, 30.76], [1.78, 7.87, 30.76], [5.88, 7.64, 30.41], [-1.76, 7.56, 30.45], [3.77, 7.54, 29.8], [-1.89, 5.5, 29.67], [-1.68, 9.62, 29.75], [-7.22, 7.76, 29.48], [0.52, 3.85, 29.57], [3.67, 3.93, 29.42], [1.84, 9.76, 29.59], [2.02, 12.9, 29.58], [-3.78, 7.67, 29.24], [-1.77, 2.19, 29.21], [0.23, 7.39, 29.32], [-1.53, 13.17, 29.42], [0.14, 9.22, 28.12], [-3.77, 5.65, 28.28], [0.26, 2.19, 28.39], [4.19, 5.99, 28.23], [0.27, 13.2, 28.22], [-0.15, 5.66, 28.11], [3.71, 9.41, 28.41], [-3.49, 9.58, 28.42], [3.68, 11.28, 27.27], [-5.41, 9.38, 27.16], [0.37, 11.25, 27.2], [2.35, 5.72, 27.01], [4.66, 7.91, 27.33], [-1.95, 9.36, 27.04], [-2.06, 5.91, 27.03], [5.98, 5.72, 26.88], [-5.57, 6.39, 27.1], [2.12, 9.03, 26.98], [0.01, 3.76, 26.9], [1.68, 3.87, 25.5], [1.99, 10.86, 25.82], [5.56, 7.41, 25.54], [-1.78, 7.6, 25.67], [0.11, 7.41, 26.65]], "largest_force_eV_per_A": 0.063}, "notes_on_the_results": {"warnings": ["The slab of La₂Sn₂O₇ carries a field, by which its levels are put 0.44 eV lower at the interface than in its middle. The values are less sure for that.", "Alone, the slab of La₂Sn₂O₇ has states deep in its gap, as a face that isn't fully reconstructed does. Its bare levels, the dipole and the work may therefore be far from a real surface's, and so may the line-up where the crystals hardly bond.", "The slab of Lu₂O₃ carries a field, by which its levels are put 0.19 eV higher at the interface than in its middle. The values are less sure for that.", "In the slab of Lu₂O₃, the elements' potentials have shifted from the bulk's by amounts that differ by 0.33 eV, and their mean places its edges.", "Alone, the slab of Lu₂O₃ has states deep in its gap, as a face that isn't fully reconstructed does. Its bare levels, the dipole and the work may therefore be far from a real surface's, and so may the line-up where the crystals hardly bond.", "The joined cell has next to no gap in r²SCAN, so the offsets depend on how the states there are filled.", "The joined cell has rearranged, moving an atom of O in Lu₂O₃ by 4.3 Å, and another search could end elsewhere.", "Alone, the slab of La₂Sn₂O₇ has rearranged, moving an atom of O by 2.8 Å. Its bare levels are that slab's, and the work is measured against it.", "Alone, the slab of Lu₂O₃ has rearranged, moving an atom of Lu by 3.5 Å. Its bare levels are that slab's, and the work is measured against it.", "The method joins the film to the table's slab again only where under 0.5 J/m² of work is left, so this joined cell is the search's own, and may not be the lowest. A lower one would have a higher work, and could have another line-up and dipole.", "The comparison with measurements had each search's own bare slabs and joined cell, so it doesn't test a work that is found this way."], "why_null": "Values of bare_ionisation_energy_eV, bare_electron_affinity_eV, interface_dipole_eV, other_endings, lattice_lengths_A and fit that aren't known to be sound are left out."}, "run_times": ["structure search with the learned potential PET-MAD and D3 (314 atoms): 2,941 s on 16 vCPUs (AMD EPYC).", "r²SCAN+rVV10 potentials and edges of a bulk crystal in our DFT code (22 atoms): 7 s on 16 vCPUs (AMD EPYC).", "HSE06 band edges of a bulk crystal in our DFT code (22 atoms): 20 s on 60 vCPUs (AMD EPYC).", "r²SCAN+rVV10 potentials and edges of a bulk crystal in our DFT code (40 atoms): 13 s on 16 vCPUs (AMD EPYC).", "HSE06 band edges of a bulk crystal in our DFT code (40 atoms): 102 s on 60 vCPUs (AMD EPYC).", "r²SCAN+rVV10 relaxation of a slab in our DFT code, 7 runs (314 atoms): 2,947 to 15,939 s each on 60 vCPUs (AMD EPYC, Intel Xeon).", "r²SCAN+rVV10 single point of a slab in our DFT code, 3 runs (314 atoms): 1,236 to 9,140 s each on 60 vCPUs (Intel Xeon).", "r²SCAN+rVV10 relaxation of a slab in our DFT code, 2 runs (154 atoms): 239 to 346 s each on 16 vCPUs (AMD EPYC).", "r²SCAN+rVV10 single point of a slab in our DFT code, 2 runs (154 atoms): 62 to 88 s each on 16 vCPUs (AMD EPYC).", "r²SCAN+rVV10 relaxation of a slab in our DFT code, 2 runs (160 atoms): 985 to 2,273 s each on 16 vCPUs (AMD EPYC, Intel Xeon).", "r²SCAN+rVV10 single point of a slab in our DFT code, 2 runs (160 atoms): 334 to 736 s each on 16 vCPUs (AMD EPYC, Intel Xeon).", "r²SCAN+rVV10 single point of the table's slab in our DFT code (154 atoms): 156 s on 16 vCPUs (Intel Xeon).", "HSE06 band edges of La₂Sn₂O₇, at listed points and over the zone, in our DFT code (22 atoms): 28 s on 16 vCPUs (AMD EPYC).", "HSE06 band edges of Lu₂O₃, at listed points and over the zone, in our DFT code (40 atoms): 25 s on 16 vCPUs (AMD EPYC)."]}